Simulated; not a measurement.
{"material": "P2₁/c La₂SiO₅(010) on P6₃/mmc WS₂(0001)", "family": "junctions of semiconductors and insulators", "design": {"substrate": "WS2", "film": "La2SiO5", "fit": 1}, "method": "One abrupt interface between two stoichiometric slabs in vacuum, at 0 K, with the film strained to the substrate. Indices are on the axes of each space group's standard setting. Each crystal was relaxed beforehand in r²SCAN+rVV10 in VASP. The learned potential PET-MAD ranked its faces and endings, and with D3 chose the arrangement, and but for magnetic metals and some other magnets set the film's thinning and inner displacements and each slab's far face, which DFT holds as they are. r²SCAN+rVV10 in our DFT code (PAW, 480 eV, dipole correction) relaxed up to 6 Å on each side of the interface, and the same atoms of each slab alone, for up to three pairs of endings. The values are those of the pair with the highest work of separation less the cost of its two cuts, which is the potential's less what the bare slabs gain in DFT. Band edges are those of the unstrained bulk crystals in HSE06, plus any spin–orbit shift from r²SCAN in VASP, lined up by the atoms' potentials in each slab's middle, and followed to the interface along any field there.", "check_against_measurements": {"summary": "The valence offsets were compared with published measurements on 103 pairs, whatever face was measured, and the conduction offsets on 40, many of them derived from measured gaps. They were 0.91 and 0.93 eV off (root mean square). Half of the valence offsets were within 0.38 eV, but 19 missed by over 1 eV, and the worst by 3.9 eV. Sorted afterwards, those with a face that is said to be made neutral by a partly filled plane, or with a warning of a field, did no better than predicting no change, and those with a gap of over 6 eV were about 1.2 eV off. The work and the dipole are unchecked. About a fifth of the library was added after this comparison: most of its magnets, ordered alloys and semimetals, every crystal of over 24 atoms, and those with Pr, Nd or a noble gas.", "properties": {"valence offset": {"bar": "missed, with a mean error in a change of 0.92 eV, against a bar of 0.35 and 1.76 for predicting no change", "least_change_taken_as_resolved": "0.95 eV"}, "conduction offset": {"bar": "missed, with a mean error in a change of 0.70 eV, against a bar of 0.35 and 1.42 for predicting no change", "least_change_taken_as_resolved": "0.95 eV"}}}, "warnings": ["Only those faces of La₂SiO₅ that have small cells were tried, so it may have one of lower energy.", "Nothing tests how far the two crystals would react in time, or whether this interface could be grown. Other faces, endings or oxygen contents can give very different values."], "substrate": {"formula": "WS2", "space_group": "P6_3/mmc", "lattice_lengths_A": [3.167, 3.167, 12.419], "face": "(0001)", "cells_in_the_ending": 1, "outer_planes_before_relaxing": "S, W at 1.6 Å", "on_the_relaxed_bare_face": "each element's outermost atom lies at a depth of 0.0 Å for S and 1.6 Å for W", "hse06_gap_eV": 1.5, "r2scan_rvv10_gap_without_spin_orbit_coupling_eV": 1.11, "spin_orbit_coupling_included": true, "bare_ionisation_energy_eV": 5.46, "bare_electron_affinity_eV": 3.95}, "film": {"formula": "La2SiO5", "space_group": "P2_1/c", "lattice_lengths_A": [9.279, 7.502, 7.012], "face": "(010)", "cells_in_the_ending": 1, "outer_planes_before_relaxing": "O, La₂O₂ at 0.8 Å, SiO at 1.3 Å, O at 1.6 Å", "on_the_relaxed_bare_face": "each element's outermost atom lies at a depth of 0.0 Å for O, 0.9 Å for La and 1.1 Å for Si", "note": "The lattice lengths are the unstrained crystal's, and the bare levels the strained film's.", "hse06_gap_eV": 6.24, "r2scan_rvv10_gap_without_spin_orbit_coupling_eV": 5.07, "spin_orbit_coupling_included": true, "bare_ionisation_energy_eV": 6.86, "bare_electron_affinity_eV": 0.62}, "fit": "2 cells of La₂SiO₅(010) on 15 of WS₂(0001), with [100] along [11-20], in 130.3 Å² and 340 atoms; the film is strained by +3.5% and +2.1% in the plane and −4.2% along its normal", "values": {"valence_offset_eV": -1.57, "conduction_offset_eV": 3.17, "work_of_separation_J_per_m2": 0.35, "shortest_distance_across_A": 2.67, "interface_dipole_eV": -0.16, "alignment": "straddling (type I), with the lower conduction edge in WS₂ and the higher valence edge in WS₂"}, "standard_errors": {}, "definitions": {"valence_offset_eV": "The film's valence edge less the substrate's.", "conduction_offset_eV": "The film's conduction edge less the substrate's.", "work_of_separation_J_per_m2": "The energy to part the interface into two relaxed slabs, with the film still strained.", "shortest_distance_across_A": "The shortest distance between an atom of the substrate and one of the film.", "interface_dipole_eV": "How far joining raises the film's levels against the substrate's, from where a common vacuum level puts them."}, "search": ["the learned potential PET-MAD, with D3's dispersion, relaxed 32 placings, and has a work of separation of 0.51 J/m² for this one", "WS₂ ends, before relaxing and in one cell of its face, in S, W at 1.6 Å", "La₂SiO₅ ends, before relaxing and in one cell of its face, in O, La₂O₂ at 0.8 Å, SiO at 1.3 Å, O at 1.6 Å"], "other_endings": [], "bonding": "shortest distance across 2.67 Å (O–S, the film's atom first); contacts within 1.17 times their covalent radii and 0.7 Å of both atoms' shortest: La–S 3.1 per nm² at 3.20–3.63 Å", "structure": {"cell_A": [[-9.502, 0.0, 0.0], [4.751, -13.715, 0.0], [0.0, 0.0, 56.0]], "symbols": "S W S S W S S W S S W S S W S S W S S W S S W S S W S S W S S W S S W S S W S S W S S W S S W S S W S S W S S W S S W S S W S S W S S W S S W S S W S S W S S W S S W S S W S S W S S W S S W S S W S S W S S W S S W S S W S S W S S W S S W S S W S S W S S W S S W S S W S S W S S W S S W S S W S S W S S W S S W S S W S S W S S W S S W S S W S S W S S W S S W S O La O O La Si O O O O Si La O O La O O La O O La Si O O O O Si La O O La O O La O O La Si O O O O Si La O O La O O La O O La Si O O O O Si La O O La O O La O O La Si O O O O Si La O O La O O La O O La Si O O O O Si La O O La O O La O O La Si O O O O Si La O O La O O La O O La Si O O O O Si La O O La O O La O O La Si O O O O Si La O O La O O La O O La Si O O O O Si La O O La O", "substrate_atoms": 180, "positions_from_the_learned_potential_A": [[-1.58, -10.06, 7.16], [-3.17, -9.14, 8.72], [-1.58, -10.06, 10.28], [-3.17, -9.14, 13.33], [-1.58, -10.06, 14.89], [-3.17, -9.14, 16.46], [-1.58, -10.06, 19.54], [-3.17, -9.14, 21.1], [-1.58, -10.06, 22.67], [-3.16, -9.15, 25.7], [-1.57, -10.05, 27.29], [-3.17, -9.13, 28.84], [-3.17, -7.32, 7.16], [-4.75, -6.4, 8.72], [-3.17, -7.31, 10.28], [-4.75, -6.4, 13.33], [-3.17, -7.31, 14.89], [-4.75, -6.4, 16.46], [-3.17, -7.31, 19.54], [-4.75, -6.4, 21.1], [-3.17, -7.31, 22.67], [-4.75, -6.38, 25.7], [-3.17, -7.32, 27.25], [-4.74, -6.39, 28.8], [-4.75, -4.57, 7.16], [-6.34, -3.66, 8.72], [-4.75, -4.57, 10.28], [-6.33, -3.66, 13.33], [-4.75, -4.57, 14.89], [-6.33, -3.66, 16.46], [-4.75, -4.57, 19.54], [-6.33, -3.66, 21.1], [-4.75, -4.57, 22.67], [-6.34, -3.65, 25.73], [-4.75, -4.55, 27.29], [-6.33, -3.65, 28.87], [-6.33, -1.83, 7.16], [-7.92, -0.92, 8.72], [-6.33, -1.83, 10.28], [-7.92, -0.91, 13.33], [-6.33, -1.83, 14.89], [-7.92, -0.91, 16.46], [-6.33, -1.83, 19.54], [-7.92, -0.91, 21.1], [-6.33, -1.83, 22.67], [-7.91, -0.91, 25.73], [-6.33, -1.83, 27.29], [-7.91, -0.92, 28.84], [1.58, -10.06, 7.16], [-0.0, -9.14, 8.72], [1.58, -10.06, 10.28], [0.0, -9.14, 13.33], [1.58, -10.06, 14.89], [0.0, -9.14, 16.46], [1.58, -10.06, 19.54], [0.0, -9.14, 21.1], [1.58, -10.06, 22.67], [0.01, -9.14, 25.73], [1.59, -10.05, 27.29], [0.01, -9.13, 28.86], [0.0, -7.32, 7.16], [-1.58, -6.4, 8.72], [0.0, -7.31, 10.28], [-1.58, -6.4, 13.33], [0.0, -7.31, 14.89], [-1.58, -6.4, 16.46], [0.0, -7.31, 19.54], [-1.58, -6.4, 21.1], [0.0, -7.31, 22.67], [-1.57, -6.39, 25.7], [-0.0, -7.31, 27.28], [-1.61, -6.41, 28.8], [-1.58, -4.57, 7.16], [-3.17, -3.66, 8.72], [-1.58, -4.57, 10.28], [-3.17, -3.66, 13.33], [-1.58, -4.57, 14.89], [-3.17, -3.66, 16.46], [-1.58, -4.57, 19.54], [-3.17, -3.66, 21.1], [-1.58, -4.57, 22.67], [-3.16, -3.64, 25.72], [-1.59, -4.57, 27.28], [-3.16, -3.65, 28.86], [-3.17, -1.83, 7.16], [-4.75, -0.92, 8.72], [-3.17, -1.83, 10.28], [-4.75, -0.91, 13.33], [-3.17, -1.83, 14.89], [-4.75, -0.91, 16.46], [-3.17, -1.83, 19.54], [-4.75, -0.91, 21.1], [-3.17, -1.83, 22.67], [-4.74, -0.91, 25.74], [-3.16, -1.83, 27.3], [-4.75, -0.89, 28.85], [0.0, -12.8, 7.16], [-1.58, -11.89, 8.72], [0.0, -12.8, 10.28], [-1.58, -11.89, 13.33], [0.0, -12.8, 14.89], [-1.58, -11.89, 16.46], [0.0, -12.8, 19.54], [-1.58, -11.89, 21.1], [0.0, -12.8, 22.67], [-1.57, -11.88, 25.72], [0.0, -12.78, 27.29], [-1.58, -11.87, 28.84], [-4.75, -10.06, 7.16], [3.17, -9.14, 8.72], [-4.75, -10.06, 10.28], [3.17, -9.14, 13.33], [-4.75, -10.06, 14.89], [3.17, -9.14, 16.46], [-4.75, -10.06, 19.54], [3.17, -9.14, 21.1], [-4.75, -10.06, 22.67], [3.17, -9.15, 25.71], [-4.74, -10.06, 27.27], [-6.32, -9.14, 28.83], [-6.33, -7.32, 7.16], [1.58, -6.4, 8.72], [-6.33, -7.31, 10.28], [1.58, -6.4, 13.33], [-6.33, -7.31, 14.89], [1.58, -6.4, 16.46], [-6.33, -7.31, 19.54], [1.58, -6.4, 21.1], [-6.33, -7.31, 22.67], [1.58, -6.39, 25.72], [-6.33, -7.32, 27.26], [1.59, -6.41, 28.84], [-7.92, -4.57, 7.16], [-0.0, -3.66, 8.72], [-7.92, -4.57, 10.28], [0.0, -3.66, 13.33], [-7.92, -4.57, 14.89], [0.0, -3.66, 16.46], [-7.92, -4.57, 19.54], [0.0, -3.66, 21.1], [-7.92, -4.57, 22.67], [0.01, -3.66, 25.73], [-7.91, -4.57, 27.3], [-0.0, -3.67, 28.86], [0.0, -1.83, 7.16], [-1.58, -0.92, 8.72], [0.0, -1.83, 10.28], [-1.58, -0.91, 13.33], [0.0, -1.83, 14.89], [-1.58, -0.91, 16.46], [0.0, -1.83, 19.54], [-1.58, -0.91, 21.1], [0.0, -1.83, 22.67], [-1.58, -0.91, 25.74], [0.01, -1.84, 27.29], [-1.57, -0.91, 28.85], [3.17, -12.8, 7.16], [1.58, -11.89, 8.72], [3.17, -12.8, 10.28], [1.58, -11.89, 13.33], [3.17, -12.8, 14.89], [1.58, -11.89, 16.46], [3.17, -12.8, 19.54], [1.58, -11.89, 21.1], [3.17, -12.8, 22.67], [1.6, -11.89, 25.73], [3.18, -12.79, 27.29], [1.6, -11.88, 28.86], [-3.17, -12.8, 7.16], [-4.75, -11.89, 8.72], [-3.17, -12.8, 10.28], [-4.75, -11.89, 13.33], [-3.17, -12.8, 14.89], [-4.75, -11.89, 16.46], [-3.17, -12.8, 19.54], [-4.75, -11.89, 21.1], [-3.17, -12.8, 22.67], [-4.74, -11.89, 25.72], [-3.15, -12.79, 27.29], [-4.73, -11.88, 28.84], [-0.66, -11.16, 48.84], [-1.98, -9.51, 47.79], [-5.2, -5.09, 48.09], [-4.18, -8.67, 48.09], [-5.63, -10.43, 48.05], [0.37, -11.62, 47.72], [-3.46, -11.33, 47.56], [-1.14, -7.19, 47.31], [0.31, -10.35, 46.65], [-7.19, -6.08, 46.75], [-1.36, -5.75, 46.57], [-4.89, -7.07, 46.51], [3.05, -9.12, 46.38], [4.17, -12.28, 46.21], [0.81, -8.02, 46.0], [-0.4, -5.78, 45.25], [-1.65, -9.24, 45.38], [-0.4, -11.5, 44.55], [-4.15, -8.63, 44.54], [-5.29, -5.59, 44.45], [3.38, -10.61, 44.46], [-2.63, -9.06, 44.12], [1.06, -9.6, 44.01], [1.43, -7.05, 43.8], [-2.54, -10.44, 43.26], [-2.14, -7.89, 43.06], [1.48, -8.44, 42.93], [-4.47, -6.94, 42.65], [-5.29, -11.9, 42.65], [3.03, -8.86, 42.56], [-0.65, -5.98, 42.5], [0.52, -8.26, 41.65], [-0.67, -11.69, 41.83], [-1.84, -9.41, 40.98], [-5.29, -5.43, 40.92], [-4.1, -8.47, 40.83], [-5.66, -10.36, 40.83], [0.29, -11.87, 40.54], [-3.32, -11.32, 40.42], [-1.36, -7.01, 40.22], [0.25, -10.49, 39.66], [-7.28, -6.18, 39.46], [-1.4, -5.63, 39.34], [-4.95, -7.13, 39.06], [3.0, -9.03, 39.05], [-5.32, -12.07, 38.96], [0.74, -8.09, 38.9], [-0.43, -5.81, 38.05], [-1.62, -9.24, 38.23], [-0.45, -11.52, 37.38], [-4.13, -8.64, 37.33], [-5.32, -5.6, 37.23], [3.37, -10.57, 37.23], [-2.58, -9.06, 36.95], [1.03, -9.61, 36.83], [1.44, -7.06, 36.62], [-2.53, -10.45, 36.1], [-2.15, -7.9, 35.88], [1.53, -8.44, 35.76], [-4.48, -6.88, 35.39], [-5.32, -11.93, 35.47], [-6.43, -8.85, 35.38], [-0.69, -5.99, 35.34], [0.57, -8.26, 34.48], [-0.71, -11.72, 34.65], [-1.9, -9.48, 33.89], [-5.27, -5.16, 33.7], [-4.12, -8.4, 33.54], [-5.73, -10.41, 33.43], [0.24, -11.74, 33.32], [-3.44, -11.4, 33.24], [-1.39, -7.15, 33.22], [-0.01, -10.31, 32.56], [-7.11, -6.17, 32.35], [-1.45, -5.82, 32.24], [-4.97, -7.07, 31.83], [3.04, -8.83, 31.93], [4.08, -12.4, 31.9], [0.88, -7.99, 32.01], [-0.31, -6.13, 31.17], [-7.79, -4.31, 48.84], [0.4, -2.65, 47.79], [1.93, -11.95, 48.09], [-1.8, -1.81, 48.09], [-3.25, -3.57, 48.05], [-6.75, -4.76, 47.72], [-1.08, -4.47, 47.56], [-8.26, -0.33, 47.31], [-6.81, -3.49, 46.65], [-0.06, -12.94, 46.75], [-3.74, -12.61, 46.57], [-2.52, -0.21, 46.51], [-4.07, -2.26, 46.38], [-2.96, -5.42, 46.21], [-6.32, -1.16, 46.0], [-2.78, -12.63, 45.25], [0.73, -2.38, 45.38], [-7.53, -4.65, 44.55], [-1.78, -1.78, 44.54], [1.83, -12.44, 44.45], [-3.75, -3.75, 44.46], [-0.26, -2.2, 44.12], [-6.07, -2.74, 44.01], [-5.69, -0.2, 43.8], [-0.17, -3.58, 43.26], [0.24, -1.03, 43.06], [-5.64, -1.58, 42.93], [-2.09, -0.08, 42.65], [-2.91, -5.05, 42.65], [-4.1, -2.0, 42.56], [-3.03, -12.84, 42.5], [-6.61, -1.4, 41.65], [-7.8, -4.83, 41.83], [0.53, -2.55, 40.98], [1.84, -12.29, 40.92], [-1.72, -1.62, 40.83], [-3.28, -3.51, 40.83], [-6.84, -5.01, 40.54], [-0.95, -4.46, 40.42], [-8.48, -0.15, 40.22], [-6.88, -3.63, 39.66], [-0.15, -13.04, 39.46], [-3.77, -12.49, 39.34], [-2.57, -0.28, 39.06], [-4.13, -2.17, 39.05], [-2.94, -5.21, 38.96], [-6.39, -1.23, 38.9], [-2.81, -12.67, 38.05], [0.76, -2.38, 38.23], [-7.57, -4.66, 37.38], [-1.75, -1.78, 37.33], [1.81, -12.45, 37.23], [-3.76, -3.71, 37.23], [-0.21, -2.2, 36.95], [-6.09, -2.75, 36.83], [-5.69, -0.2, 36.62], [-0.15, -3.59, 36.1], [0.22, -1.05, 35.88], [-5.59, -1.58, 35.75], [-2.11, -0.03, 35.37], [-2.93, -5.07, 35.47], [-4.05, -1.99, 35.38], [-3.06, -12.85, 35.35], [-6.55, -1.41, 34.48], [-7.81, -4.86, 34.64], [0.48, -2.62, 33.89], [1.83, -12.03, 33.7], [-1.77, -1.53, 33.5], [-3.34, -3.53, 33.38], [-6.86, -4.88, 33.32], [-1.05, -4.53, 33.24], [-8.53, -0.29, 33.26], [-7.13, -3.45, 32.57], [-0.04, -13.03, 32.34], [-3.86, -12.69, 32.26], [-2.63, -0.18, 31.79], [-4.09, -1.98, 31.88], [-3.0, -5.53, 31.83], [-6.27, -1.15, 31.99], [-2.78, -13.03, 31.15]], "relaxed_positions_A": [[-1.58, -10.06, 7.16], [-3.17, -9.14, 8.72], [-1.58, -10.06, 10.28], [-3.17, -9.14, 13.33], [-1.58, -10.06, 14.89], [-3.17, -9.14, 16.46], [-1.58, -10.06, 19.54], [-3.17, -9.14, 21.1], [-1.58, -10.06, 22.67], [-3.17, -9.18, 25.74], [-1.59, -10.08, 27.32], [-3.18, -9.16, 28.87], [-3.17, -7.32, 7.16], [-4.75, -6.4, 8.72], [-3.17, -7.31, 10.28], [-4.75, -6.4, 13.33], [-3.17, -7.31, 14.89], [-4.75, -6.4, 16.46], [-3.17, -7.31, 19.54], [-4.75, -6.4, 21.1], [-3.17, -7.31, 22.67], [-4.77, -6.41, 25.74], [-3.18, -7.34, 27.28], [-4.76, -6.43, 28.84], [-4.75, -4.57, 7.16], [-6.34, -3.66, 8.72], [-4.75, -4.57, 10.28], [-6.33, -3.66, 13.33], [-4.75, -4.57, 14.89], [-6.33, -3.66, 16.46], [-4.75, -4.57, 19.54], [-6.33, -3.66, 21.1], [-4.75, -4.57, 22.67], [-6.35, -3.68, 25.76], [-4.76, -4.58, 27.32], [-6.35, -3.68, 28.9], [-6.33, -1.83, 7.16], [-7.92, -0.92, 8.72], [-6.33, -1.83, 10.28], [-7.92, -0.91, 13.33], [-6.33, -1.83, 14.89], [-7.92, -0.91, 16.46], [-6.33, -1.83, 19.54], [-7.92, -0.91, 21.1], [-6.33, -1.83, 22.67], [-7.93, -0.94, 25.76], [-6.35, -1.85, 27.32], [-7.93, -0.94, 28.88], [1.58, -10.06, 7.16], [-0.0, -9.14, 8.72], [1.58, -10.06, 10.28], [0.0, -9.14, 13.33], [1.58, -10.06, 14.89], [0.0, -9.14, 16.46], [1.58, -10.06, 19.54], [0.0, -9.14, 21.1], [1.58, -10.06, 22.67], [-0.01, -9.17, 25.76], [1.58, -10.08, 27.32], [-0.01, -9.15, 28.89], [0.0, -7.32, 7.16], [-1.58, -6.4, 8.72], [0.0, -7.31, 10.28], [-1.58, -6.4, 13.33], [0.0, -7.31, 14.89], [-1.58, -6.4, 16.46], [0.0, -7.31, 19.54], [-1.58, -6.4, 21.1], [0.0, -7.31, 22.67], [-1.59, -6.41, 25.73], [-0.02, -7.33, 27.31], [-1.62, -6.43, 28.85], [-1.58, -4.57, 7.16], [-3.17, -3.66, 8.72], [-1.58, -4.57, 10.28], [-3.17, -3.66, 13.33], [-1.58, -4.57, 14.89], [-3.17, -3.66, 16.46], [-1.58, -4.57, 19.54], [-3.17, -3.66, 21.1], [-1.58, -4.57, 22.67], [-3.18, -3.67, 25.76], [-1.6, -4.6, 27.32], [-3.18, -3.68, 28.9], [-3.17, -1.83, 7.16], [-4.75, -0.92, 8.72], [-3.17, -1.83, 10.28], [-4.75, -0.91, 13.33], [-3.17, -1.83, 14.89], [-4.75, -0.91, 16.46], [-3.17, -1.83, 19.54], [-4.75, -0.91, 21.1], [-3.17, -1.83, 22.67], [-4.76, -0.93, 25.77], [-3.18, -1.86, 27.33], [-4.77, -0.92, 28.89], [0.0, -12.8, 7.16], [-1.58, -11.89, 8.72], [0.0, -12.8, 10.28], [-1.58, -11.89, 13.33], [0.0, -12.8, 14.89], [-1.58, -11.89, 16.46], [0.0, -12.8, 19.54], [-1.58, -11.89, 21.1], [0.0, -12.8, 22.67], [-1.59, -11.91, 25.75], [-0.01, -12.81, 27.32], [-1.59, -11.9, 28.89], [-4.75, -10.06, 7.16], [3.17, -9.14, 8.72], [-4.75, -10.06, 10.28], [3.17, -9.14, 13.33], [-4.75, -10.06, 14.89], [3.17, -9.14, 16.46], [-4.75, -10.06, 19.54], [3.17, -9.14, 21.1], [-4.75, -10.06, 22.67], [3.15, -9.18, 25.74], [-4.76, -10.09, 27.3], [-6.33, -9.17, 28.86], [-6.33, -7.32, 7.16], [1.58, -6.4, 8.72], [-6.33, -7.31, 10.28], [1.58, -6.4, 13.33], [-6.33, -7.31, 14.89], [1.58, -6.4, 16.46], [-6.33, -7.31, 19.54], [1.58, -6.4, 21.1], [-6.33, -7.31, 22.67], [1.56, -6.41, 25.75], [-6.35, -7.35, 27.29], [1.58, -6.44, 28.88], [-7.92, -4.57, 7.16], [-0.0, -3.66, 8.72], [-7.92, -4.57, 10.28], [0.0, -3.66, 13.33], [-7.92, -4.57, 14.89], [0.0, -3.66, 16.46], [-7.92, -4.57, 19.54], [0.0, -3.66, 21.1], [-7.92, -4.57, 22.67], [-0.01, -3.68, 25.76], [-7.93, -4.6, 27.33], [-0.02, -3.69, 28.9], [0.0, -1.83, 7.16], [-1.58, -0.92, 8.72], [0.0, -1.83, 10.28], [-1.58, -0.91, 13.33], [0.0, -1.83, 14.89], [-1.58, -0.91, 16.46], [0.0, -1.83, 19.54], [-1.58, -0.91, 21.1], [0.0, -1.83, 22.67], [-1.6, -0.94, 25.78], [-0.0, -1.86, 27.32], [-1.59, -0.94, 28.89], [3.17, -12.8, 7.16], [1.58, -11.89, 8.72], [3.17, -12.8, 10.28], [1.58, -11.89, 13.33], [3.17, -12.8, 14.89], [1.58, -11.89, 16.46], [3.17, -12.8, 19.54], [1.58, -11.89, 21.1], [3.17, -12.8, 22.67], [1.58, -11.91, 25.77], [3.17, -12.81, 27.33], [1.57, -11.9, 28.9], [-3.17, -12.8, 7.16], [-4.75, -11.89, 8.72], [-3.17, -12.8, 10.28], [-4.75, -11.89, 13.33], [-3.17, -12.8, 14.89], [-4.75, -11.89, 16.46], [-3.17, -12.8, 19.54], [-4.75, -11.89, 21.1], [-3.17, -12.8, 22.67], [-4.76, -11.92, 25.75], [-3.17, -12.82, 27.32], [-4.74, -11.9, 28.88], [-0.63, -11.13, 48.95], [-1.95, -9.48, 47.9], [-5.17, -5.05, 48.19], [-4.15, -8.63, 48.19], [-5.6, -10.39, 48.15], [0.4, -11.59, 47.82], [-3.43, -11.3, 47.66], [-1.11, -7.16, 47.41], [0.34, -10.32, 46.75], [-7.17, -6.04, 46.86], [-1.34, -5.71, 46.67], [-4.87, -7.03, 46.62], [3.08, -9.09, 46.48], [4.2, -12.24, 46.32], [0.83, -7.98, 46.1], [-0.38, -5.74, 45.36], [-1.62, -9.2, 45.49], [-0.38, -11.47, 44.65], [-4.13, -8.6, 44.64], [-5.27, -5.55, 44.56], [3.41, -10.58, 44.56], [-2.61, -9.02, 44.23], [1.09, -9.56, 44.11], [1.46, -7.02, 43.9], [-2.52, -10.41, 43.37], [-2.11, -7.86, 43.16], [1.51, -8.4, 43.04], [-4.44, -6.9, 42.75], [-5.26, -11.87, 42.75], [3.05, -8.82, 42.66], [-0.63, -5.94, 42.6], [0.54, -8.22, 41.75], [-0.65, -11.65, 41.93], [-1.82, -9.37, 41.08], [-5.27, -5.39, 41.03], [-4.07, -8.44, 40.93], [-5.63, -10.33, 40.93], [0.32, -11.83, 40.65], [-3.3, -11.28, 40.52], [-1.33, -6.98, 40.32], [0.27, -10.45, 39.77], [-7.26, -6.14, 39.56], [-1.37, -5.6, 39.44], [-4.92, -7.1, 39.16], [3.02, -8.99, 39.16], [-5.29, -12.03, 39.06], [0.77, -8.05, 39.0], [-0.41, -5.77, 38.16], [-1.59, -9.2, 38.34], [-0.42, -11.48, 37.49], [-4.1, -8.6, 37.43], [-5.29, -5.56, 37.34], [3.39, -10.53, 37.34], [-2.56, -9.03, 37.05], [1.06, -9.57, 36.93], [1.46, -7.02, 36.73], [-2.51, -10.41, 36.19], [-2.13, -7.86, 35.97], [1.55, -8.4, 35.86], [-4.46, -6.86, 35.53], [-5.29, -11.89, 35.54], [-6.42, -8.81, 35.45], [-0.67, -5.96, 35.45], [0.58, -8.22, 34.59], [-0.69, -11.69, 34.71], [-1.87, -9.45, 34.0], [-5.24, -5.14, 33.78], [-4.1, -8.39, 33.62], [-5.68, -10.39, 33.51], [0.27, -11.71, 33.39], [-3.4, -11.38, 33.27], [-1.37, -7.12, 33.29], [0.03, -10.27, 32.64], [-7.1, -6.12, 32.42], [-1.43, -5.81, 32.29], [-4.94, -7.02, 31.98], [3.07, -8.79, 31.98], [4.1, -12.38, 31.93], [0.91, -7.96, 32.18], [-0.34, -6.17, 31.17], [-7.76, -4.27, 48.95], [0.42, -2.62, 47.9], [1.95, -11.91, 48.19], [-1.78, -1.78, 48.19], [-3.23, -3.53, 48.15], [-6.73, -4.73, 47.82], [-1.06, -4.44, 47.66], [-8.24, -0.3, 47.41], [-6.79, -3.46, 46.75], [-0.04, -12.9, 46.86], [-3.71, -12.57, 46.67], [-2.49, -0.17, 46.62], [-4.05, -2.23, 46.48], [-2.93, -5.39, 46.32], [-6.3, -1.12, 46.1], [-2.75, -12.6, 45.36], [0.76, -2.35, 45.49], [-7.5, -4.61, 44.65], [-1.75, -1.74, 44.64], [1.86, -12.41, 44.56], [-3.72, -3.72, 44.56], [-0.23, -2.16, 44.23], [-6.04, -2.7, 44.11], [-5.67, -0.16, 43.9], [-0.14, -3.55, 43.37], [0.26, -1.0, 43.16], [-5.62, -1.54, 43.04], [-2.07, -0.04, 42.75], [-2.89, -5.01, 42.75], [-4.07, -1.96, 42.66], [-3.0, -12.8, 42.6], [-6.58, -1.37, 41.75], [-7.77, -4.8, 41.93], [0.56, -2.51, 41.08], [1.86, -12.25, 41.03], [-1.7, -1.58, 40.93], [-3.26, -3.47, 40.93], [-6.81, -4.97, 40.65], [-0.92, -4.43, 40.52], [-8.46, -0.12, 40.32], [-6.85, -3.59, 39.77], [-0.13, -13.0, 39.56], [-3.75, -12.45, 39.44], [-2.55, -0.24, 39.16], [-4.1, -2.13, 39.16], [-2.92, -5.17, 39.06], [-6.36, -1.19, 39.0], [-2.78, -12.63, 38.16], [0.78, -2.34, 38.34], [-7.55, -4.62, 37.49], [-1.73, -1.74, 37.43], [1.83, -12.42, 37.34], [-3.73, -3.67, 37.34], [-0.18, -2.17, 37.05], [-6.07, -2.71, 36.93], [-5.66, -0.16, 36.73], [-0.13, -3.56, 36.19], [0.24, -1.01, 35.97], [-5.57, -1.55, 35.86], [-2.08, -0.0, 35.51], [-2.91, -5.04, 35.54], [-4.04, -1.96, 35.45], [-3.04, -12.82, 35.45], [-6.54, -1.37, 34.59], [-7.8, -4.82, 34.73], [0.5, -2.59, 34.0], [1.86, -12.02, 33.78], [-1.73, -1.52, 33.59], [-3.3, -3.52, 33.5], [-6.84, -4.84, 33.41], [-1.01, -4.51, 33.28], [-8.5, -0.26, 33.33], [-7.1, -3.41, 32.65], [-0.0, -12.98, 32.39], [-3.84, -12.68, 32.31], [-2.59, -0.17, 31.94], [-4.07, -1.95, 31.96], [-2.98, -5.51, 31.87], [-6.23, -1.11, 32.17], [-2.79, -13.06, 31.17]], "largest_force_eV_per_A": 0.062}, "run_times": ["structure search with the learned potential PET-MAD and D3 (340 atoms): 992 s on 16 vCPUs (AMD EPYC).", "r²SCAN+rVV10 potentials and edges of a bulk crystal in our DFT code, 2 runs (6 to 32 atoms): 7 to 19 s each on 16 vCPUs (AMD EPYC, Intel Xeon).", "HSE06 band edges of a bulk crystal in our DFT code (6 atoms): 10 s on 16 vCPUs (AMD EPYC).", "HSE06 band edges of a bulk crystal in our DFT code (32 atoms): 12 s on 60 vCPUs (AMD EPYC).", "r²SCAN+rVV10 relaxation of a slab in our DFT code, 3 runs (160 to 340 atoms): 92 to 2,250 s each on 16 vCPUs (AMD EPYC, Intel Xeon).", "r²SCAN+rVV10 single point of a slab in our DFT code (340 atoms): 353 s on 60 vCPUs (Intel Xeon).", "r²SCAN+rVV10 single point of a slab in our DFT code, 2 runs (160 to 180 atoms): 166 to 296 s each on 16 vCPUs (AMD EPYC, Intel Xeon)."]}